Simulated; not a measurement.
{"what": "One Xe atom of 25 eV hits bare Si(100), with buckled dimers (p(2×2)), after adding 13.5 F per nm², along the normal, as an ion from a plasma would", "aimed_at": "point 1 of an evenly scattered sequence", "series": "Other records change one of the energy, the projectile, the angle, the aim and the surface.", "method": "Born–Oppenheimer dynamics on r²SCAN forces from plane-wave PAW DFT in VASP, at a cutoff of 400 eV, with the PAW files Si_GW, H_GW, F_GW_new and Xe_GW, the Γ point, Gaussian smearing of 0.08 eV and no dipole correction. Our script moved the atoms by velocity Verlet, with a varying time step. The slab was relaxed in r²SCAN, to forces of 0.04 eV/Å, and starts at rest, with no thermal or zero-point motion. The Xe arrives as a neutral atom with 25 eV far from the surface, and stands for an ion that has been neutralised on its way in. The atoms at the slab's back are on weak springs, with friction and a mass of at least 16 daltons, so that they take up the shock as a deep solid would. Atoms over 6.1 Å to the side of the first contact have a weaker friction, which takes up what would have spread sideways, unless the projectile has touched them or they're off their sites. Spin-polarised states are tried as atoms come loose. They're also tried every 70 steps while a bond is broken. From 701 fs on, up to 32 more trials come every four steps while a recoil of B, C, N, O, S, Se, Mo or W that has been torn from its bonds has no moment, or has come back with a high spin (when a lower one is tried), and up to 20 of them every ten steps while a bond is broken and there's no spin. A torn recoil counts as loose. If a trial's state is lower, and the atom or group that gains the moment is loose, that gets the difference back as motion, having been pulled back by too high a state. Otherwise the difference is lost. Whatever comes clear of the slab is taken out of the cell, and its energy is corrected for the rest of its way by calculating it and the slab apart. The run ends 60 fs after the last atom had 1 eV or was on its way out, or at a limit of time or steps. It goes on for up to 510 fs after the hardest collision while a halogen, or a projectile heavier than He, is driven in and most of the energy is potential, since it may then rebound. This one reached its limit at 701 fs, and was continued while something was on its way out, for up to half as long again. If a bond has changed, an atom other than H is over 2 Å from its place, or the slab has gained or lost an atom, it's then relaxed with its back held, which is a sudden quench.", "surface": "The slab was cut from the bulk crystal, with 7 atomic layers and an H-capped back. The lowest 2 layers and their H are held. The p(2×2) buckling stands in for the real face's closely related c(4×2). The modified layer is the lowest of 15,369 structures that a search on learned potentials tried, of which r²SCAN+rVV10 in our DFT code relaxed and ranked the best. It needn't be the form that a plasma leaves. For this impact it was repeated sideways, to 2 times the area. The cell is Si₁₁₂F₃₂H₃₂, over 236 Å², and 10.9 Å thick. Here only 64 atoms count as its back, and the rest are free. Before the impact, as judged by distance, 32 of the cell's 32 F atoms are already bonded to the host (as 4 SiF, 8 SiF₂ and 4 SiF₃).", "known_errors": "This is one trajectory, and no yield or mean. The first collision changes smoothly with the aim and the energy, but what leaves and what damage stays can change wholly with a shift of a few tenths of an Å, as a real surface's vibrations would bring. The surface is undamaged, where one under a plasma is soon disordered. The electrons stay in their ground state, so an ion's neutralisation energy and any heating of the electrons are left out. Along the part of its path that lies no more than 1 Å outside the slab, Lindhard and Scharff's formula puts the projectile's loss to them at 1.3 eV (5% of its energy), which is only a rough guide for so slow an atom. The usual cells' sizes and frictions were tested with the learned potential NEP89 and a ZBL repulsion, on 780 impacts of Ar at 25 to 75 eV on 13 surfaces, against cells of about 800 to 1,500 atoms, which for the amorphous ones were wider but no deeper. The projectile's fate was the same in 97%, and the energy that it kept differed by a mean 0.4% of the impact's. Where either cell lost an atom off its top, both lost as many in about 70%. The counts of broken bonds differed by 28% of their mean. This sort of impact hasn't been checked against measurements.", "doubts": ["Some of these results are doubtful; see the notes after them."], "depths": "Depths count down from the host's top, which is the highest atom of its own elements in the slab at rest, outside any loose molecule, and are negative above that. Bonds are judged by distance.", "first_atoms_near_the_line_of_flight_in_r²SCAN": [{"atom": "F", "depth_Å": -0.98, "off_the_line_by_Å": 0.72, "bonded_to": "1 Si", "its_shortest_bond_Å": 1.6, "Bader_charge_e": -0.84}, {"atom": "Si", "depth_Å": 0.19, "off_the_line_by_Å": 1.81, "bonded_to": "3 Si and 1 F", "its_shortest_bond_Å": 1.6, "Bader_charge_e": 0.87}, {"atom": "F", "depth_Å": 0.81, "off_the_line_by_Å": 1.44, "bonded_to": "1 Si", "its_shortest_bond_Å": 1.62, "Bader_charge_e": -0.86}, {"atom": "Si", "depth_Å": 2.35, "off_the_line_by_Å": 1.8, "bonded_to": "4 Si", "its_shortest_bond_Å": 2.33}], "outcome_in_r²SCAN": "The Xe is reflected, and keeps 2.10 eV (8.4% of its energy). Nothing else leaves within 716 fs. Once relaxed, atoms of the slab that have moved by over 1 Å: 3 Si and 5 F (the deepest began 2.3 Å beneath the host's top). The furthest move is 5.14 Å. Bonds between its remaining atoms that are broken: 2 Si–Si and 1 Si–F. New ones: 2 Si–F and 1 Si–Si (1.62 to 2.36 Å).", "the_trajectory_in_r²SCAN": {"fs": 716, "steps": 261, "the_projectile's_greatest_depth_Å": 1.92, "its_closest_approaches_Å": {"F": 1.94, "Si": 2.35}, "what_came_clear": [{"what": "Xe", "through": "the top", "clear_after_fs": 716, "kinetic_energy_far_away_eV": 2.1, "degrees_from_the_normal": 13, "turned_by_degrees": 167, "cost_of_the_rest_of_its_way_when_taken_out_eV": 0.03}], "greatest_kinetic_energy_of_one_of_the_slab's_atoms_eV": {"Si": {"in_the_trajectory": 2.45, "from_a_head-on_collision_of_two_free_atoms": 14.52}, "F": {"in_the_trajectory": 6.93, "from_a_head-on_collision_of_two_free_atoms": 11.04}}, "where_the_energy_is_at_the_end_eV": {"the_motion_of_all_that_left": 2.1, "the_motion_of_all_that_stayed": 4.09, "potential_energy": 6.97, "taken_up_by_friction": 12.44, "lost_by_the_total's_error": -0.6}, "some_steps": {"columns": ["fs", "the projectile's depth, Å", "its kinetic energy, eV", "its nearest atom, Å", "the slab's kinetic energy, eV", "the potential energy, eV"], "rows": [[1.3, -4.5, 25.01, "F 3.59", 0.0, -0.01], [11.6, -3.87, 24.92, "F 2.99", 0.0, 0.08], [22.4, -3.22, 24.0, "F 2.39", 0.05, 0.94], [33.6, -2.58, 19.55, "F 1.98", 1.29, 4.16], [38.6, -2.33, 16.6, "F 1.94", 3.12, 5.29], [47.7, -1.92, 12.21, "F 2.07", 7.73, 5.06], [63.8, -1.3, 8.99, "F 2.55", 9.55, 6.49], [82.7, -0.68, 6.31, "F 2.41", 9.98, 8.77], [191.1, 1.7, 1.89, "Si 2.40", 6.13, 15.95], [350.1, 1.47, 0.98, "F 2.72", 7.33, 12.32], [551.1, -1.3, 1.72, "F 3.04", 5.11, 9.15], [698.1, -3.74, 2.13, "F 3.62", 3.8, 7.49]]}}, "the_hardest_collision": {"about": "The step with the greatest force on the projectile, before anything had left. Its potential energy counts from the slab at rest and the projectile far away, and is a single point in each method on r²SCAN's structures. ", "fs": 38.6, "depth_Å": -2.33, "nearest_atom": "F", "distance_Å": 1.94, "r²SCAN_force_eV_per_Å": 13.7, "the_projectile's_kinetic_energy_eV": 16.6, "potential_energy_eV": {"r²SCAN": 5.29, "r²SCAN+rVV10": 5.12, "PBEsol": 5.03, "RPBE": 5.77}, "the_methods'_spread": "0.74 eV, which is 3% of the impact's energy"}, "afterwards": {"about": "The slab was relaxed in r²SCAN to forces of 0.06 eV/Å, which can leave a few tenths of an eV of strain. The lasting energy is that of this slab, and of each atom or group that was taken out, relaxed and at rest, over the untouched slab's and the free projectile's. The other methods' are single points on r²SCAN's structures. One k-point couples the damage to its periodic images, so each method's value includes +0.18 eV, by which a shifted 2×2 mesh changes r²SCAN's on the same structures.", "lasting_energy_eV (negative is downhill)": {"r²SCAN": 4.13, "r²SCAN+rVV10": 4.2, "PBEsol": 3.72, "RPBE": 3.81}, "methods_on_its_sign": "they agree", "starting_places_with_no_like_atom_within_1_Å": "3 Si and 5 F", "the_furthest_moves_of_over_1_Å": ["F from 0.38 0.60 0.98 to -2.38 -1.60 -2.75", "F from -2.40 0.46 -0.53 to -4.18 -0.23 1.36", "F from -4.62 -0.41 0.35 to -4.50 -2.75 1.38", "Si from -3.62 -1.88 -2.29 to -5.05 -1.57 -1.48", "Si from -3.22 -0.88 -0.23 to -3.90 -1.54 0.53", "F from 1.20 4.84 0.59 to 1.25 4.58 1.76", "F from 3.19 6.21 -0.54 to 2.87 5.31 -0.01", "Si from 1.03 1.49 -0.19 to 1.57 2.21 -0.68"]}, "starting_structure": {"about": "36 atoms at and beneath the first contact, relaxed in r²SCAN. All places are in Cartesian Å, with x and y from the aim, and z from the host's top. The line of flight crosses x = y = 0 at z = 2.95.", "cell": [[10.872, 10.872, 0.0], [-10.872, 10.872, 0.0], [0.0, 0.0, 24.9]], "r²SCAN_gap_on_these_k-points_eV": 1.62, "atoms": ["F 0.38 0.60 0.98", "F -2.54 -1.67 0.95", "F 3.35 3.50 0.78", "F 3.62 0.01 0.70", "F 1.20 4.84 0.59", "F 1.09 -2.90 0.53", "F -4.49 2.67 0.50", "F -1.41 4.64 0.39", "F 4.21 -2.55 0.37", "F -4.62 -0.41 0.35", "Si 1.97 3.58 0.00", "Si 1.03 1.49 -0.19", "Si -3.22 -0.88 -0.23", "F -2.96 -4.29 -0.22", "F -2.40 0.46 -0.53", "F 3.19 -4.66 -0.55", "Si 3.11 0.36 -0.78", "F -0.44 -1.37 -0.81", "Si -1.97 -5.40 -0.85", "Si 0.69 -2.52 -0.96", "Si -4.84 2.99 -1.02", "Si 4.85 1.30 -2.12", "Si -0.44 -4.18 -2.14", "Si 2.34 -1.38 -2.16", "Si -3.13 4.01 -2.23", "Si -3.62 -1.88 -2.29", "Si 0.19 1.79 -2.35", "Si 1.89 3.54 -2.37", "Si -4.59 -0.07 -3.47", "Si -1.69 2.68 -3.48", "Si -1.81 -2.81 -3.51", "Si 3.74 -2.72 -3.51", "Si 1.02 -0.02 -3.59", "Si 3.64 2.65 -3.61", "Si -0.45 -1.38 -4.83", "Si 2.35 1.28 -5.00"]}, "notes_on_the_results": {"doubts": ["The total energy rose by up to 0.61 eV (2% of the impact's energy).", "The run reached its limit of time at 701 fs, and was stopped at 716, so more might yet have happened."]}, "run_times": ["r²SCAN relaxation in VASP (176 atoms): 3,871 s on 32 vCPUs (AMD EPYC).", "single points of a free atom or molecule in VASP, in several spin states (r²SCAN) (1 atoms): 139 s on 16 vCPUs (AMD EPYC).", "a leg of a r²SCAN trajectory in VASP, 5 runs (177 atoms): 1,550 to 7,323 s each on 32 vCPUs (AMD EPYC, Intel Xeon).", "single points in VASP (r²SCAN, r²SCAN+rVV10, PBEsol, RPBE), 3 runs (176 to 177 atoms): 419 to 600 s each on 32 vCPUs (AMD EPYC, Intel Xeon).", "single points of a free atom or molecule in VASP, in several spin states (r²SCAN, r²SCAN+rVV10, PBEsol, RPBE) (1 atoms): 111 s on 16 vCPUs (AMD EPYC).", "r²SCAN relaxation in VASP, after an impact (176 atoms): 4,850 s on 32 vCPUs (Intel Xeon).", "single point in VASP (r²SCAN), 2 runs (176 atoms): 701 to 767 s each on 32 vCPUs (AMD EPYC).", "r²SCAN single point in VASP, with Bader's charges by critic2 (176 atoms): 1,008 s on 32 vCPUs (AMD EPYC)."]}